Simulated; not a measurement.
{"formula": "YPt5Sb", "space_group": "P4/mmm", "property": "orbital make-up of the electronic states", "method": {"name": "r²SCAN, with Löwdin's projections of the states", "program": "our DFT code", "known_error": "In our tests on 61 crystals, our DFT code and VASP agreed within 0.05 eV on a centre and 1 point on a share nine times in ten, but another choice of orbitals often changes a share by 10 to 60% of itself, and typically moves a centre by 0.1 eV, or by 0.3 for an early metal's d and 0.7 for a metal's p."}, "notes": ["Our DFT code projects the states on free atoms' orbitals, made orthogonal by Löwdin's method, and our own script averages over energy, so counts and shares are approximate.", "A shell's centre is the mean energy of the middle 80% of its filled states, over all its element's atoms, and its marks are the means around their 10% and 90% points. Its count includes its share of the bonds, so a formally empty shell has one too.", "Energies are from the Fermi level, and states are counted down to −12 eV, or −17 for Y 4d, Sb 5s and Sb 5p. A shell may have gaps between its marks, so its centre is a mean and needn't be a level. Weight in a distant band can pull a mark far out, and the centre too.", "Densities of states are of both spins, and are converged to about 5%, except beside narrow peaks and in dips. Those at the Fermi level are averaged over about 0.1 eV, so beside a steep edge they take in its tail.", "The rest of the states lies in shells that aren't named, such as most elements' outer s, or in no orbital, as between the atoms. Most metals' empty p shells aren't projected on, so their neighbours' counts and shares take in part of that weight.", "The d shell of Y is wide enough to take in part of the neighbours' states, so its weight in the filled states and at the Fermi level can be too high.", "These states are calculated without spin–orbit coupling, which would split Pt 5d and Sb 5p."], "values": {"filled_shells": {"Y 4d": {"electrons_per_atom": 2.2, "centre_eV": -3.78, "lower_mark_eV": -6.0, "upper_mark_eV": -1.4}, "Pt 5d": {"electrons_per_atom": 9.0, "centre_eV": -3.53, "lower_mark_eV": -5.6, "upper_mark_eV": -1.7}, "Sb 5s": {"electrons_per_atom": 1.5, "centre_eV": -11.06, "lower_mark_eV": -12.2, "upper_mark_eV": -4.1}, "Sb 5p": {"electrons_per_atom": 3.3, "centre_eV": -5.2, "lower_mark_eV": -7.4, "upper_mark_eV": -1.5}}, "states_at_the_fermi_level_per_eV_per_atom": 0.15, "mean_states_per_eV_per_atom_in_ranges_from_the_fermi_level": {"−1.5 to 0 eV": 0.43, "−0.3 to 0 eV": 0.14, "0 to 0.3 eV": 0.35, "0 to 1.5 eV": 0.42}, "shares_at_the_fermi_level_percent": {"Pt 5d": 47, "Sb 5p": 22, "Y 4d": 6, "Sb 5s": 2, "the rest": 23}, "states_at_the_fermi_level_per_eV_per_atom_of_its_element": {"Y 4d": 0.064, "Pt 5d": 0.1, "Sb 5s": 0.022, "Sb 5p": 0.24}}, "structure": {"cell": {"a": 4.105, "c": 7.527}, "sites": [["Y", "1a", 0, 0, 0], ["Pt", "1c", 0.5, 0.5, 0], ["Pt", "4i", 0, 0.5, 0.2722], ["Sb", "1d", 0.5, 0.5, 0.5]], "relaxed_in": "r²SCAN", "starting_structure": "a guess, made by putting other elements into another crystal's structure, and relaxing or resizing it with learned potentials"}, "ground_state": {"method": "r²SCAN", "program": "our DFT code", "energy_above_hull_meV_per_atom": 0, "magnetic_order": "none"}, "notes_on_the_results": {"notes": ["Within 1.5 eV of the Fermi level the density of states, per eV and atom and averaged over about 0.1 eV, is highest (0.90) at the lower end of that range. Within 1.5 eV of the Fermi level it is lowest (0.13) at −0.10 eV."]}, "run_times": {"this_property": ["Our DFT code, r²SCAN single point with density of states (7 atoms, 405 k-points, 2,304-point k-mesh for the density of states): 41 s on 4 vCPUs (AMD EPYC)."]}}